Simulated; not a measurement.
{"reaction": "Rh(hfac)(CO)2 + (CH3)3CNH2 → Rh((CH3)3CNH)(CO)2 + Hhfac", "what": "Protolysis in the gas: the (CH3)3CNH of (CH3)3CNH2 takes the place of hfac on Rh, and that leaves with its H.", "abbreviations": {"Hhfac": "hexafluoroacetylacetone (enol), C5H2O2F6", "hfac": "hexafluoroacetylacetonate, C5HO2F6"}, "about": "One reaction of two uncharged molecules in the gas. The first is a precursor for atomic layer or chemical vapour deposition, a fragment of one or the product of its earlier exchanges, and the other a co-reactant, etchant, by-product or radical that it may meet. Such reactions run where doses overlap, and are only analogues of those on a surface. The reaction was listed by rule, so the same pair may react faster in another way, and its molecules may never have been made. Each is taken as a monomer, though some, such as BH3 and many of Al's, dimerise. Formulas show which atoms are joined, and no multiple bonds.", "method": {"program": "PySCF 2.15.1, in Gaussian basis sets with density fitting. Elements beyond Kr have scalar-relativistic core potentials, and lighter ones no relativity.", "search": "The learned potential OrbMol-v2 searched each molecule's shapes, conformers and spins. It sought the path from random guesses with the bonds half made, and by drawing the free molecules together, and followed each saddle down on both sides. Isomers of one complex are taken to interconvert freely.", "structures": "The lowest few forms of each molecule and the lowest path's saddles were relaxed in ωB97X-D3(BJ), in def2-TZVP with def2-SVP on C and H. So were that path's intermediates, and the reactants' complex and the deepest one where the potential binds them by over 34 kJ/mol, in one whole spin. That functional also gave the harmonic vibrations (by finite differences), the dipoles, the Mayer bond orders and the Hirshfeld charges, whose free atoms are spherical, spin-restricted Hartree–Fock ones.", "energies": "Single points on those structures in def2-TZVPD, with no counterpoise correction. ωB97M-V is the main method, and each molecule has the spin that is lowest in it. Open shells are unrestricted, and so is a singlet saddle, pair's complex or molecule with a partly filled d shell, where ωB97X-D3(BJ) finds that lower. Those states were tested for stability only in that functional, from which the others start. The d⁰ molecules of Cr, Ru and Os were tested too, unless a doubt says otherwise, but are taken as open shells only where all four functionals prefer that by 8 kJ/mol or more, since exact exchange favours it. Other singlet molecules are restricted and untested. r²SCAN has no exact exchange, and usually puts barriers too low. Spin–orbit coupling is left out, but for the levels of free O, OH and halogen atoms, which are from separate first-order PBE0 runs in our DFT code.", "thermal_terms": "Ideal gases at 1 bar, of rigid rotors with unscaled harmonic vibrations, each in one conformer. The entropy of modes under about 100 cm⁻¹ is damped by Grimme's formula. All the methods share these terms.", "rates": "Transition-state theory from the free reactants over each saddle, with Eckart's tunnelling. That is in series with their meeting, as hard spheres 5 Å across, and with the products' parting, by detailed balance with such a meeting (or for a single product, with its falling apart at kT/h). They're forward rates, in the limit of high pressure, with any complex in a steady state. An error of 10 kJ/mol changes one eightfold at 300 °C. The shared entropies' error can be tenfold too, and isn't in the spread."}, "known_errors": ["Against measurements on small molecules, ωB97M-V missed three of our five marks. Its reaction enthalpies are off by 7 kJ/mol on average (8%) in 27 cases with no transition metal, which passed, and by 20 (24%) in 14 with one, which missed. Its 16 rates of abstraction are off threefold on average, which passed. Its 12 other rates are off twentyfold, and their changes between like cases by 106%, which missed. The worst are its only two of transition metals: Ti(NMe2)4 with NH3 is ten million times too slow, for no known reason, and Fe(CO)4 with H2, which changes spin, 20,000 times too fast. Its 20 activation energies are off by 7 kJ/mol (42%), which missed. In that order CCSD(T), which lacks that Ti case, is off by 6%, 16%, elevenfold, eightfold and 21%. Four more cases have no calculated rate. Nearly all the rates are of silanes and germanes, and none is of Mo, W, Ru, Rh or Ir, nor of an exchange between centres, a silylation, an addition to an oxo or a transfer of O.", "In 47 random cases with a rate, most of them small, a separate search from other random starts gave one over ten times higher in 1 (2%), by 300,000 times, and over ten times lower in 2.", "DFT refines only the potential's lowest saddle for a stage, unless that fails. "], "molecules": {"Rh(hfac)(CO)2": {"spin": "singlet", "reacting_bonds": ["Rh–O 2.05 Å, order 0.37; summed over that group's 2 donor atoms, 0.74"], "charges_e": ["Rh +0.25"], "dipole_D": 1.22, "symmetry_number": 2}, "(CH3)3CNH2": {"spin": "singlet", "reacting_bonds": ["H–N 1.02 Å, order 0.99"], "dipole_D": 1.29, "symmetry_number": 1}, "Rh((CH3)3CNH)(CO)2": {"spin": "singlet", "reacting_bonds": ["Rh–N 1.91 Å, order 0.88"], "charges_e": ["Rh +0.22"], "dipole_D": 1.44, "symmetry_number": 1}, "Hhfac": {"spin": "singlet", "reacting_bonds": ["H–O 0.99 Å, order 0.88"], "dipole_D": 0.63, "symmetry_number": 1}}, "reaction_enthalpy_at_298_K_kJ_mol": {"ωB97M-V": 160.9, "PW6B95-D3(BJ)": 151.7, "PBE0-D3(BJ)": 143.1, "r²SCAN-D4": 141.7, "range": "19.2 kJ/mol, 13% of their mean size", "signs": "agree"}, "of_which_zero_point_kJ_mol": -2.0, "reaction_entropy_at_298_K_J_mol_K": 28.8, "ωB97M-V_reaction_free_energy_at_1_bar_kJ_mol": {"100 °C": 150.3, "200 °C": 147.8, "300 °C": 145.4, "400 °C": 143.0}, "paths": [{"whole_spin": "singlet", "tries": 80, "path": "The lowest found. A lower one may exist.", "stages": [{"no_barrier": "On the potential the free products can fall together into the reactants' complex with no barrier. ωB97X-D3(BJ) single points at 23 places on that approach, from +4 to -224 kJ/mol over those molecules in their lowest spins, show none over 4 kJ/mol, though one between two of them wouldn't show, and that functional and basis tend to bind more than ωB97M-V does."}], "lowest_complexes_found": [{"what": "the reactants' complex", "enthalpy_over_the_free_reactants_at_298_K_kJ_mol": {"ωB97M-V": -46.8, "PW6B95-D3(BJ)": -44.2, "PBE0-D3(BJ)": -44.4, "r²SCAN-D4": -44.1, "range": "2.7 kJ/mol, 6% of their mean size", "signs": "agree"}, "entropy_at_298_K_J_mol_K": -177.9, "parting": ["Rh–O 2.05 Å, order 0.31", "H–N 1.03 Å, order 0.93"], "forming": ["Rh–N 2.12 Å, order 0.46", "H–O 2.04 Å, order 0.06"], "charge_on_the_first_reactants_atoms_e": -0.22}]}], "rates": {"no_saddle": "The methods enter only by the reaction's free energy, so their agreement says nothing of the rate's error.", "°C": [100, 200, 300, 400], "log10_rate_constant_cm3_per_molecule_and_s": {"ωB97M-V": [-30.7, -25.9, -22.8, -20.6], "PW6B95-D3(BJ)": [-29.4, -24.9, -22.0, -19.9], "PBE0-D3(BJ)": [-28.2, -24.0, -21.2, -19.3], "r²SCAN-D4": [-28.0, -23.8, -21.1, -19.2], "range": [2.7, 2.1, 1.7, 1.4]}, "ωB97M-V_log10_chance_per_collision": [-21.2, -16.4, -13.4, -11.2], "ωB97M-V_limited_at_300_°C_by": "the products' parting, so this is only a ceiling, and the need to line up can make the real rate far lower"}, "run_times": ["search over shapes, conformers and spins, with the learned potential OrbMol-v2, 4 runs (15 to 20 atoms): 31 to 87 s each on 4 vCPUs (AMD EPYC, Intel Xeon).", "ωB97X-D3(BJ) relaxations and vibrations, and single points in four functionals, in PySCF (19 atoms): 2,607 s on 32 vCPUs (Intel Xeon).", "ωB97X-D3(BJ) relaxations and vibrations, and single points in four functionals, in PySCF (16 atoms): 340 s on 4 vCPUs (AMD EPYC).", "ωB97X-D3(BJ) relaxations and vibrations, and single points in four functionals, in PySCF (20 atoms): 2,596 s on 8 vCPUs (AMD EPYC).", "ωB97X-D3(BJ) relaxations and vibrations, and single points in four functionals, in PySCF (15 atoms): 933 s on 16 vCPUs (Intel Xeon).", "search for a reaction's path, with the learned potential OrbMol-v2 (35 atoms): 2,141 s on 16 vCPUs (AMD EPYC).", "ωB97X-D3(BJ) single points along a path, in PySCF (35 atoms): 5,809 s on 32 vCPUs (AMD EPYC).", "ωB97X-D3(BJ) relaxation of a complex, its vibrations, and single points in four functionals, in PySCF (35 atoms): 17,253 s on 32 vCPUs (AMD EPYC)."]}